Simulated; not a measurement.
{"material": "P4/nmm SrTiN₂(001) on Fm-3m CdF₂(111)", "family": "junctions of semiconductors and insulators", "design": {"substrate": "CdF2", "film": "SrTiN2", "fit": 1}, "method": "One abrupt interface between two stoichiometric slabs in vacuum, at 0 K, with the film strained to the substrate. Indices are on the axes of each space group's standard setting. Each crystal was relaxed beforehand in r²SCAN+rVV10 in VASP. The learned potential PET-MAD ranked its faces and endings, and with D3 chose the arrangement, and but for magnetic metals and some other magnets set the film's thinning and inner displacements and each slab's far face, which DFT holds as they are. r²SCAN+rVV10 in our DFT code (PAW, 480 eV, dipole correction) relaxed up to 6 Å on each side of the interface, and the same atoms of each slab alone, for up to three pairs of endings. The values are those of the pair with the highest work of separation less the cost of its two cuts, which is the potential's less what the bare slabs gain in DFT. Band edges are those of the unstrained bulk crystals in HSE06, plus any spin–orbit shift from r²SCAN in VASP, lined up by the atoms' potentials in each slab's middle, and followed to the interface along any field there.", "check_against_measurements": {"summary": "The valence offsets were compared with published measurements on 103 pairs, whatever face was measured, and the conduction offsets on 40, many of them derived from measured gaps. They were 0.91 and 0.93 eV off (root mean square). Half of the valence offsets were within 0.38 eV, but 19 missed by over 1 eV, and the worst by 3.9 eV. Sorted afterwards, those with a face that is said to be made neutral by a partly filled plane, or with a warning of a field, did no better than predicting no change, and those with a gap of over 6 eV were about 1.2 eV off. The work and the dipole are unchecked. About a fifth of the library was added after this comparison: most of its magnets, ordered alloys and semimetals, every crystal of over 24 atoms, and those with Pr, Nd or a noble gas.", "properties": {"valence offset": {"bar": "missed, with a mean error in a change of 0.92 eV, against a bar of 0.35 and 1.76 for predicting no change", "least_change_taken_as_resolved": "0.95 eV"}, "conduction offset": {"bar": "missed, with a mean error in a change of 0.70 eV, against a bar of 0.35 and 1.42 for predicting no change", "least_change_taken_as_resolved": "0.95 eV"}}}, "known_limit": "Our DFT code often warns that a k-mesh, which is shifted off Γ, lacks the crystal's symmetry. For 107 bulk crystals with that warning, the HSE06 gaps were within 0.1 eV of VASP's. Its effect on the slabs is untested.", "warnings": ["Nothing tests how far the two crystals would react in time, or whether this interface could be grown. Other faces, endings or oxygen contents can give very different values."], "caution": "Some of these results are doubtful; see the notes after them.", "substrate": {"formula": "CdF2", "space_group": "Fm-3m", "lattice_lengths_A": [5.378, 5.378, 5.378], "face": "(111)", "cells_in_the_ending": 1, "outer_planes_before_relaxing": "F, Cd at 0.8 Å, F at 1.6 Å", "on_the_relaxed_bare_face": "each element's outermost atom lies at a depth of 0.0 Å for F and 0.8 Å for Cd", "hse06_gap_eV": 5.22, "r2scan_rvv10_gap_without_spin_orbit_coupling_eV": 3.74, "spin_orbit_coupling_included": true, "bare_ionisation_energy_eV": 9.61, "bare_electron_affinity_eV": 4.38}, "film": {"formula": "SrTiN2", "space_group": "P4/nmm", "lattice_lengths_A": [3.877, 3.877, 7.692], "face": "(001)", "cells_in_the_ending": 1, "outer_planes_before_relaxing": "SrN, Ti at 1.9 Å, N₂ at 2.6 Å", "on_the_relaxed_bare_face": "each element's outermost atom lies at a depth of 0.0 Å for Sr, 0.1 Å for N and 1.9 Å for Ti", "note": "The lattice lengths are the unstrained crystal's, and the bare levels the strained film's.", "hse06_gap_eV": 1.92, "r2scan_rvv10_gap_without_spin_orbit_coupling_eV": 1.15, "spin_orbit_coupling_included": true, "bare_ionisation_energy_eV": 3.23, "bare_electron_affinity_eV": 1.31}, "fit": "5 cells of SrTiN₂(001) on 6 of CdF₂(111), with [100] along [10-1], in 75.2 Å² and 228 atoms; the film is strained by +1.9% and −1.9% in the plane and +0.2% along its normal", "values": {"valence_offset_eV": 4.88, "conduction_offset_eV": 1.57, "work_of_separation_J_per_m2": 0.68, "shortest_distance_across_A": 2.48, "interface_dipole_eV": -1.5, "alignment": "staggered (type II), with the lower conduction edge in CdF₂ and the higher valence edge in SrTiN₂"}, "standard_errors": {"valence_offset_eV": 0.2, "conduction_offset_eV": 0.2, "interface_dipole_eV": 0.2}, "definitions": {"valence_offset_eV": "The film's valence edge less the substrate's.", "conduction_offset_eV": "The film's conduction edge less the substrate's.", "work_of_separation_J_per_m2": "The energy to part the interface into two relaxed slabs, with the film still strained.", "shortest_distance_across_A": "The shortest distance between an atom of the substrate and one of the film.", "interface_dipole_eV": "How far joining raises the film's levels against the substrate's, from where a common vacuum level puts them.", "standard_errors": "Rough allowances for tied endings, a field in a slab, charge in r²SCAN's bands or a semimetal's gap on the k-mesh. They aren't statistical, and leave out the method's own error."}, "search": ["the learned potential PET-MAD, with D3's dispersion, relaxed 32 placings, and has a work of separation of 1.27 J/m² for this one", "CdF₂ ends, before relaxing and in one cell of its face, in F, Cd at 0.8 Å, F at 1.6 Å", "SrTiN₂ ends, before relaxing and in one cell of its face, in SrN, Ti at 1.9 Å, N₂ at 2.6 Å"], "other_endings": [], "bonding": "shortest distance across 2.48 Å (Sr–F, the film's atom first); contacts within 1.17 times their covalent radii and 0.7 Å of both atoms' shortest: Sr–F 6.7 per nm² at 2.48–2.61 Å", "structure": {"cell_A": [[3.803, 0.0, 0.0], [0.0, 19.762, 0.0], [0.0, 0.0, 53.76]], "symbols": "F Cd F F Cd F F Cd F F Cd F F Cd F F Cd F F Cd F F Cd F F Cd F F Cd F F Cd F F Cd F F Cd F F Cd F F Cd F F Cd F F Cd F F Cd F F Cd F F Cd F F Cd F F Cd F F Cd F F Cd F F Cd F F Cd F F Cd F F Cd F F Cd F F Cd F F Cd F F Cd F F Cd F F Cd F F Cd F F Cd F Sr N Ti N N Ti N Sr Sr N Ti N N Ti N Sr Sr N Ti N N Ti N Sr Sr N Ti N N Ti N Sr Sr N Ti N N Ti N Sr Sr N Ti N N Ti N Sr Sr N Ti N N Ti N Sr Sr N Ti N N Ti N Sr Sr N Ti N N Ti N Sr Sr N Ti N N Ti N Sr Sr N Ti N N Ti N Sr Sr N Ti N N Ti N Sr Sr N Ti N N Ti N Sr Sr N Ti N N Ti N Sr Sr N Ti N N Ti N Sr", "substrate_atoms": 108, "positions_from_the_learned_potential_A": [[1.9, 3.3, 6.66], [1.91, 1.1, 7.44], [0.0, 2.2, 8.24], [1.9, 1.1, 9.78], [0.0, 2.2, 10.54], [1.9, 3.29, 11.33], [3.8, 2.2, 12.87], [1.9, 3.29, 13.64], [1.9, 1.1, 14.42], [1.9, 3.29, 15.97], [1.9, 1.1, 16.75], [3.8, 2.2, 17.52], [1.9, 1.13, 19.18], [3.8, 2.21, 19.83], [1.88, 3.33, 20.77], [3.76, 2.17, 22.38], [3.78, 19.67, 22.95], [1.74, 0.94, 23.96], [0.0, 6.59, 6.66], [0.0, 4.39, 7.44], [1.9, 5.49, 8.24], [0.0, 4.39, 9.78], [1.9, 5.49, 10.54], [3.8, 6.59, 11.33], [1.9, 5.49, 12.87], [0.0, 6.59, 13.64], [3.8, 4.39, 14.42], [0.0, 6.59, 15.97], [3.8, 4.39, 16.75], [1.9, 5.49, 17.52], [3.8, 4.4, 19.18], [1.91, 5.5, 19.83], [0.03, 6.6, 20.76], [1.97, 5.57, 22.45], [1.92, 3.28, 23.02], [0.17, 4.42, 23.98], [1.9, 9.88, 6.66], [1.91, 7.69, 7.44], [0.0, 8.78, 8.24], [1.9, 7.69, 9.78], [0.0, 8.78, 10.54], [1.9, 9.88, 11.33], [3.8, 8.78, 12.87], [1.9, 9.88, 13.64], [1.9, 7.69, 14.42], [1.9, 9.88, 15.97], [1.9, 7.69, 16.75], [3.8, 8.78, 17.52], [1.9, 7.65, 19.15], [3.78, 8.77, 19.8], [1.84, 9.82, 20.65], [3.68, 8.88, 22.35], [0.01, 6.67, 23.02], [1.64, 7.95, 24.01], [0.0, 13.18, 6.66], [0.0, 10.98, 7.44], [1.9, 12.08, 8.24], [0.0, 10.98, 9.78], [1.9, 12.08, 10.54], [3.8, 13.17, 11.33], [1.9, 12.08, 12.87], [0.0, 13.17, 13.64], [3.8, 10.98, 14.42], [0.0, 13.17, 15.97], [3.8, 10.98, 16.75], [1.9, 12.08, 17.52], [3.79, 10.94, 19.12], [1.91, 12.06, 19.75], [0.03, 13.16, 20.56], [1.99, 12.06, 22.11], [1.82, 9.98, 22.9], [0.32, 11.33, 23.99], [1.9, 16.47, 6.66], [1.91, 14.27, 7.44], [0.0, 15.37, 8.24], [1.9, 14.27, 9.78], [0.0, 15.37, 10.54], [1.9, 16.47, 11.33], [3.8, 15.37, 12.87], [1.9, 16.47, 13.64], [1.9, 14.27, 14.42], [1.9, 16.47, 15.97], [1.9, 14.27, 16.75], [3.8, 15.37, 17.52], [1.92, 14.29, 19.11], [0.01, 15.38, 19.75], [1.91, 16.5, 20.62], [3.8, 15.34, 22.11], [0.01, 13.21, 22.78], [1.8, 14.2, 23.76], [0.0, 0.0, 6.66], [0.0, 17.57, 7.44], [1.9, 18.67, 8.24], [0.0, 17.57, 9.78], [1.9, 18.66, 10.54], [3.8, 19.76, 11.33], [1.9, 18.66, 12.87], [0.0, 19.76, 13.64], [3.8, 17.57, 14.42], [0.0, 19.76, 15.97], [3.8, 17.57, 16.75], [1.9, 18.66, 17.52], [0.0, 17.6, 19.12], [1.91, 18.67, 19.79], [0.01, 0.0, 20.71], [1.94, 18.58, 22.34], [1.95, 16.35, 22.85], [0.16, 17.24, 23.93], [2.88, 18.55, 47.1], [0.97, 0.76, 46.94], [0.97, 0.76, 45.12], [2.87, 0.77, 44.36], [0.97, 18.55, 44.56], [2.87, 18.55, 43.8], [2.87, 18.55, 41.97], [0.97, 0.76, 41.86], [2.87, 18.55, 39.37], [0.97, 0.76, 39.26], [0.97, 0.76, 37.43], [2.87, 0.76, 36.68], [0.97, 18.55, 36.85], [2.87, 18.55, 36.1], [2.87, 18.55, 34.27], [0.97, 0.76, 34.16], [2.87, 18.55, 31.66], [0.97, 0.76, 31.55], [0.96, 0.77, 29.72], [2.86, 0.77, 29.01], [0.97, 18.56, 29.19], [2.87, 18.55, 28.41], [2.86, 18.58, 26.63], [1.04, 0.79, 26.33], [2.88, 14.6, 47.1], [0.97, 16.57, 46.94], [0.97, 16.57, 45.12], [2.87, 16.58, 44.36], [0.97, 14.6, 44.56], [2.87, 14.6, 43.8], [2.87, 14.6, 41.97], [0.97, 16.57, 41.86], [2.87, 14.6, 39.37], [0.97, 16.57, 39.26], [0.97, 16.57, 37.43], [2.87, 16.57, 36.68], [0.97, 14.6, 36.85], [2.87, 14.6, 36.1], [2.87, 14.6, 34.27], [0.97, 16.57, 34.16], [2.87, 14.6, 31.66], [0.97, 16.57, 31.55], [0.97, 16.57, 29.71], [2.87, 16.57, 28.99], [0.97, 14.6, 29.2], [2.88, 14.59, 28.4], [2.93, 14.59, 26.62], [0.87, 16.59, 26.27], [2.88, 10.64, 47.1], [0.97, 12.62, 46.94], [0.97, 12.62, 45.12], [2.87, 12.62, 44.36], [0.97, 10.65, 44.56], [2.87, 10.65, 43.8], [2.87, 10.64, 41.97], [0.97, 12.62, 41.86], [2.87, 10.64, 39.37], [0.97, 12.62, 39.26], [0.97, 12.62, 37.43], [2.87, 12.62, 36.68], [0.97, 10.64, 36.85], [2.87, 10.64, 36.1], [2.87, 10.64, 34.27], [0.97, 12.62, 34.16], [2.87, 10.64, 31.66], [0.97, 12.62, 31.55], [0.97, 12.62, 29.71], [2.87, 12.62, 29.01], [0.96, 10.64, 29.2], [2.85, 10.65, 28.41], [2.8, 10.61, 26.63], [1.04, 12.6, 26.16], [2.88, 6.69, 47.1], [0.97, 8.66, 46.94], [0.97, 8.67, 45.12], [2.87, 8.67, 44.36], [0.97, 6.69, 44.56], [2.87, 6.69, 43.8], [2.87, 6.69, 41.97], [0.97, 8.67, 41.86], [2.87, 6.69, 39.37], [0.97, 8.67, 39.26], [0.97, 8.67, 37.43], [2.87, 8.67, 36.68], [0.97, 6.69, 36.85], [2.87, 6.69, 36.1], [2.87, 6.69, 34.27], [0.97, 8.67, 34.16], [2.87, 6.69, 31.66], [0.97, 8.67, 31.55], [0.97, 8.67, 29.72], [2.87, 8.66, 29.01], [0.97, 6.69, 29.19], [2.88, 6.69, 28.41], [2.91, 6.67, 26.62], [0.96, 8.65, 26.3], [2.88, 2.74, 47.1], [0.97, 4.71, 46.94], [0.97, 4.72, 45.12], [2.87, 4.72, 44.36], [0.97, 2.74, 44.56], [2.87, 2.74, 43.8], [2.87, 2.74, 41.97], [0.97, 4.72, 41.86], [2.87, 2.74, 39.37], [0.97, 4.72, 39.26], [0.97, 4.72, 37.43], [2.87, 4.72, 36.68], [0.97, 2.74, 36.85], [2.87, 2.74, 36.1], [2.87, 2.74, 34.27], [0.97, 4.72, 34.16], [2.87, 2.74, 31.66], [0.97, 4.72, 31.55], [0.97, 4.72, 29.72], [2.87, 4.72, 29.02], [0.96, 2.75, 29.19], [2.86, 2.75, 28.42], [2.84, 2.76, 26.63], [0.92, 4.72, 26.32]], "relaxed_positions_A": [[1.9, 3.3, 6.66], [1.91, 1.1, 7.44], [0.0, 2.2, 8.24], [1.9, 1.1, 9.78], [0.0, 2.2, 10.54], [1.9, 3.29, 11.33], [3.8, 2.2, 12.87], [1.9, 3.29, 13.64], [1.9, 1.1, 14.42], [1.9, 3.29, 15.97], [1.9, 1.1, 16.75], [3.8, 2.2, 17.52], [1.9, 1.13, 19.14], [3.8, 2.22, 19.91], [1.9, 3.33, 20.79], [3.79, 2.15, 22.37], [3.76, 19.65, 22.99], [1.77, 0.92, 23.94], [0.0, 6.59, 6.66], [0.0, 4.39, 7.44], [1.9, 5.49, 8.24], [0.0, 4.39, 9.78], [1.9, 5.49, 10.54], [3.8, 6.59, 11.33], [1.9, 5.49, 12.87], [0.0, 6.59, 13.64], [3.8, 4.39, 14.42], [0.0, 6.59, 15.97], [3.8, 4.39, 16.75], [1.9, 5.49, 17.52], [3.8, 4.41, 19.16], [1.9, 5.5, 19.93], [0.01, 6.62, 20.79], [1.93, 5.57, 22.43], [1.96, 3.26, 23.1], [0.15, 4.42, 23.97], [1.9, 9.88, 6.66], [1.91, 7.69, 7.44], [0.0, 8.78, 8.24], [1.9, 7.69, 9.78], [0.0, 8.78, 10.54], [1.9, 9.88, 11.33], [3.8, 8.78, 12.87], [1.9, 9.88, 13.64], [1.9, 7.69, 14.42], [1.9, 9.88, 15.97], [1.9, 7.69, 16.75], [3.8, 8.78, 17.52], [1.89, 7.64, 19.11], [3.77, 8.75, 19.87], [1.84, 9.84, 20.65], [3.69, 8.92, 22.33], [-0.05, 6.67, 23.13], [1.66, 7.96, 23.99], [0.0, 13.18, 6.66], [0.0, 10.98, 7.44], [1.9, 12.08, 8.24], [0.0, 10.98, 9.78], [1.9, 12.08, 10.54], [3.8, 13.17, 11.33], [1.9, 12.08, 12.87], [0.0, 13.17, 13.64], [3.8, 10.98, 14.42], [0.0, 13.17, 15.97], [3.8, 10.98, 16.75], [1.9, 12.08, 17.52], [3.79, 10.94, 19.08], [1.91, 12.05, 19.79], [0.04, 13.17, 20.54], [2.0, 12.06, 22.09], [1.84, 10.0, 22.96], [0.33, 11.36, 23.98], [1.9, 16.47, 6.66], [1.91, 14.27, 7.44], [0.0, 15.37, 8.24], [1.9, 14.27, 9.78], [0.0, 15.37, 10.54], [1.9, 16.47, 11.33], [3.8, 15.37, 12.87], [1.9, 16.47, 13.64], [1.9, 14.27, 14.42], [1.9, 16.47, 15.97], [1.9, 14.27, 16.75], [3.8, 15.37, 17.52], [1.92, 14.27, 19.06], [0.02, 15.38, 19.77], [1.91, 16.48, 20.59], [3.82, 15.35, 22.08], [-0.01, 13.23, 22.8], [1.82, 14.2, 23.73], [0.0, 0.0, 6.66], [0.0, 17.57, 7.44], [1.9, 18.67, 8.24], [0.0, 17.57, 9.78], [1.9, 18.66, 10.54], [3.8, 19.76, 11.33], [1.9, 18.66, 12.87], [0.0, 19.76, 13.64], [3.8, 17.57, 14.42], [0.0, 19.76, 15.97], [3.8, 17.57, 16.75], [1.9, 18.66, 17.52], [0.01, 17.6, 19.08], [1.91, 18.69, 19.84], [0.01, -0.0, 20.71], [1.92, 18.57, 22.27], [1.98, 16.36, 22.86], [0.16, 17.25, 23.91], [2.88, 18.55, 47.04], [0.97, 0.76, 46.88], [0.97, 0.76, 45.06], [2.87, 0.76, 44.3], [0.97, 18.55, 44.5], [2.87, 18.55, 43.74], [2.87, 18.55, 41.91], [0.97, 0.76, 41.8], [2.87, 18.55, 39.31], [0.97, 0.76, 39.2], [0.97, 0.76, 37.37], [2.87, 0.76, 36.62], [0.97, 18.55, 36.79], [2.87, 18.55, 36.04], [2.87, 18.55, 34.21], [0.97, 0.76, 34.1], [2.87, 18.55, 31.6], [0.97, 0.76, 31.49], [0.96, 0.76, 29.67], [2.86, 0.77, 28.95], [0.97, 18.55, 29.12], [2.86, 18.55, 28.36], [2.86, 18.58, 26.56], [1.05, 0.79, 26.32], [2.88, 14.59, 47.04], [0.97, 16.57, 46.88], [0.97, 16.57, 45.06], [2.87, 16.57, 44.3], [0.97, 14.6, 44.5], [2.87, 14.6, 43.74], [2.87, 14.59, 41.91], [0.97, 16.57, 41.8], [2.87, 14.59, 39.31], [0.97, 16.57, 39.2], [0.97, 16.57, 37.37], [2.87, 16.57, 36.62], [0.97, 14.59, 36.79], [2.87, 14.59, 36.04], [2.87, 14.59, 34.21], [0.97, 16.57, 34.1], [2.87, 14.59, 31.6], [0.97, 16.57, 31.49], [0.97, 16.57, 29.66], [2.87, 16.57, 28.93], [0.97, 14.59, 29.13], [2.88, 14.58, 28.34], [2.92, 14.59, 26.55], [0.85, 16.6, 26.27], [2.88, 10.64, 47.04], [0.97, 12.61, 46.88], [0.97, 12.62, 45.06], [2.87, 12.62, 44.3], [0.97, 10.64, 44.5], [2.87, 10.64, 43.74], [2.87, 10.64, 41.91], [0.97, 12.62, 41.8], [2.87, 10.64, 39.31], [0.97, 12.62, 39.2], [0.97, 12.62, 37.37], [2.87, 12.62, 36.62], [0.97, 10.64, 36.79], [2.87, 10.64, 36.04], [2.87, 10.64, 34.21], [0.97, 12.62, 34.1], [2.87, 10.64, 31.6], [0.97, 12.62, 31.49], [0.97, 12.62, 29.66], [2.87, 12.61, 28.95], [0.96, 10.63, 29.12], [2.86, 10.64, 28.35], [2.81, 10.6, 26.55], [1.03, 12.6, 26.17], [2.88, 6.69, 47.04], [0.97, 8.66, 46.88], [0.97, 8.67, 45.06], [2.87, 8.67, 44.3], [0.97, 6.69, 44.5], [2.87, 6.69, 43.74], [2.87, 6.69, 41.91], [0.97, 8.67, 41.8], [2.87, 6.69, 39.31], [0.97, 8.67, 39.2], [0.97, 8.67, 37.37], [2.87, 8.67, 36.62], [0.97, 6.69, 36.79], [2.87, 6.69, 36.04], [2.87, 6.69, 34.21], [0.97, 8.67, 34.1], [2.87, 6.69, 31.6], [0.97, 8.67, 31.49], [0.97, 8.66, 29.67], [2.87, 8.66, 28.94], [0.97, 6.69, 29.1], [2.88, 6.68, 28.34], [2.92, 6.66, 26.53], [0.99, 8.64, 26.3], [2.88, 2.74, 47.04], [0.97, 4.71, 46.88], [0.97, 4.71, 45.06], [2.87, 4.72, 44.3], [0.97, 2.74, 44.5], [2.87, 2.74, 43.74], [2.87, 2.74, 41.91], [0.97, 4.71, 41.8], [2.87, 2.74, 39.31], [0.97, 4.71, 39.2], [0.97, 4.71, 37.37], [2.87, 4.71, 36.62], [0.97, 2.74, 36.79], [2.87, 2.74, 36.04], [2.87, 2.74, 34.21], [0.97, 4.71, 34.1], [2.87, 2.74, 31.6], [0.97, 4.71, 31.49], [0.97, 4.72, 29.67], [2.87, 4.72, 28.95], [0.96, 2.74, 29.11], [2.86, 2.74, 28.35], [2.84, 2.75, 26.55], [0.91, 4.7, 26.31]], "largest_force_eV_per_A": 0.056}, "notes_on_the_results": {"warnings": ["The slab of CdF₂ carries a field, by which its levels are put 0.29 eV lower at the interface than in its middle. The values are less sure for that.", "In r²SCAN's narrower gaps the two crystals' bands overlap, so charge that passes between them may make the offsets too small."]}, "run_times": ["structure search with the learned potential PET-MAD and D3 (228 atoms): 548 s on 16 vCPUs (AMD EPYC).", "r²SCAN+rVV10 potentials and edges of a bulk crystal in our DFT code, 2 runs (3 to 8 atoms): 8 to 14 s each on 16 vCPUs (AMD EPYC).", "HSE06 band edges of a bulk crystal in our DFT code, 2 runs (3 to 8 atoms): 4 to 5 s each on 16 vCPUs (AMD EPYC).", "r²SCAN+rVV10 relaxation of a slab in our DFT code, 3 runs (108 to 228 atoms): 148 to 1,637 s each on 16 vCPUs (Intel Xeon).", "r²SCAN+rVV10 single point of a slab in our DFT code (228 atoms): 330 s on 60 vCPUs (Intel Xeon).", "r²SCAN+rVV10 single point of a slab in our DFT code, 2 runs (108 to 120 atoms): 85 to 253 s each on 16 vCPUs (Intel Xeon)."]}